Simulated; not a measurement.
{"formula": "SrRh2(SeO3)4", "space_group": "P2/m", "property": "orbital make-up of the electronic states", "method": {"name": "r²SCAN, with Löwdin's projections of the states", "program": "our DFT code", "known_error": "In our tests on 61 crystals, our DFT code and VASP agreed within 0.05 eV on a centre and 1 point on a share nine times in ten, but another choice of orbitals often changes a share by 10 to 60% of itself, and typically moves a centre by 0.1 eV, or by 0.3 for an early metal's d and 0.7 for a metal's p."}, "notes": ["Our DFT code projects the states on free atoms' orbitals, made orthogonal by Löwdin's method, and our own script averages over energy, so counts and shares are approximate.", "A shell's centre is the mean energy of the middle 80% of its filled states, over all its element's atoms, and its marks are the means around their 10% and 90% points. Its count includes its share of the bonds, so a formally empty shell has one too.", "What a shell has below the lowest energy that is counted, as in the 2s bands of N, O and F, is left out, so its count can be short.", "Energies are from the valence-band top, and states are counted down to −12 eV. A shell may have gaps between its marks, so its centre is a mean and needn't be a level. Weight in a distant band can pull a mark far out, and the centre too.", "The shares of the highest filled and the lowest empty state are means over any states that are degenerate with them. Those within 0.3 eV can differ, since a flatter band nearby can outweigh that state.", "The rest of the states lies in shells that aren't named, such as most elements' outer s, or in no orbital, as between the atoms. Most metals' empty p shells aren't projected on, so their neighbours' counts and shares take in part of that weight.", "The empty d shell of Sr is projected on for the shares, and not for the counts.", "The d shell of Sr is wide enough to take in part of the neighbours' states, so its weight in the filled states can be too high.", "These states are calculated without spin–orbit coupling, which would split Se 4p.", "The remaining notes are on the crystal's structure and ground state.", "In our tests on compounds of Rh, Ir, Pd, Pt or Au with oxygen or a halogen, the gap in r²SCAN was typically 30 to 50% narrower than HSE06's, which may itself be too wide."], "structure": {"cell": {"a": 7.026, "b": 5.383, "c": 7.021, "beta": 91.63}, "sites": [["Sr", "1a", 0, 0, 0], ["Rh", "1c", 0, 0, 0.5], ["Rh", "1e", 0.5, 0.5, 0], ["Se", "2m", 0.4176, 0, 0.7746], ["Se", "2n", 0.213, 0.5, 0.3995], ["O", "2m", 0.2829, 0, 0.5702], ["O", "2n", 0.4144, 0.5, 0.2734], ["O", "4o", 0.0785, 0.2587, 0.3026], ["O", "4o", 0.314, 0.2335, 0.9071]], "relaxed_in": "r²SCAN", "starting_structure": "a guess, made by putting other elements into another crystal's structure, and relaxing or resizing it with learned potentials"}, "values": {"filled_shells": {"Rh 4d": {"electrons_per_atom": 7.2, "centre_eV": -2.28, "lower_mark_eV": -6.3, "upper_mark_eV": -0.4}, "Se 4p": {"electrons_per_atom": 2.1, "centre_eV": -5.99, "lower_mark_eV": -7.6, "upper_mark_eV": -2.2}, "O 2p": {"electrons_per_atom": 4.7, "centre_eV": -4.11, "lower_mark_eV": -7.2, "upper_mark_eV": -1.8}}, "shares_within_0.3_eV_of_the_valence_band_top_percent": {"Rh 4d": 59, "O 2p": 39, "Se 4p": 1, "the rest": 1}, "shares_within_0.3_eV_of_the_conduction_band_bottom_percent": {"Rh 4d": 53, "O 2p": 24, "Se 4p": 9, "Sr 4d": 1, "the rest": 12}, "shares_of_the_highest_filled_state_percent": {"Rh 4d": 58, "O 2p": 41, "the rest": 1}, "shares_of_the_lowest_empty_state_percent": {"Rh 4d": 51, "O 2p": 22, "Se 4p": 11, "Sr 4d": 1, "the rest": 14}}, "ground_state": {"method": "r²SCAN", "program": "our DFT code", "energy_above_hull_meV_per_atom": 0, "magnetic_order": "none"}, "run_times": {"this_property": ["Our DFT code, r²SCAN single point with density of states, 2 runs (19 atoms, 80 k-points, 704-point k-mesh for the density of states): 30 to 36 s each on 16 vCPUs (AMD EPYC).", "Of these, the runs added for the analysis of the shells (methods run: r²SCAN) used 9.6 vCPU-minutes.", "Of these, the runs added for the analysis of the band edges (methods run: r²SCAN) used 8.0 vCPU-minutes.", "A calculation may also rest on runs that weren't added for it."]}}